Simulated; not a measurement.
{"formula": "Bi3PoCl7", "space_group": "P3m1", "property": "band gap", "method": {"name": "HSE06, without phonons or spin–orbit coupling, but for the values that name the coupling", "program": "dft", "known_error": "In our tests on 56 compounds of Tl, Pb or Bi, HSE06 without spin–orbit coupling missed the measured gap by 0.5 eV on average, and was usually too wide."}, "notes": ["HSE06's band edges were sought on its k-mesh, at points where the ground state's bands lie at or near their edges, and where its own levels pointed to a narrower gap. So a place that symmetry doesn't fix is usually taken from those bands, and is only rough.", "The change that spin–orbit coupling makes to the gap is from HSE06 made self-consistent with it.", "The gap with the coupling is the one to compare with measurement.", "In our tests on 16 gaps under 4 eV, HSE06 with the coupling was 0.2 eV narrower than measured on average, and it can be 1 eV narrower in an ionic crystal.", "Coordinates of k are in the reciprocal axes of the conventional cell.", "The remaining notes are on the crystal's structure and ground state.", "Nearly all the compounds of Po from which the hull is built are copies of like elements' compounds, so a missing competing phase is likelier than usual."], "values": {"band_gap_eV": 2.89, "gap_type": "indirect", "valence_top_at": "H", "conduction_bottom_at": "A", "least_direct_gap_eV": 3.26, "least_direct_gap_at": "near k = (0.04, 0.03, 0.5)", "band_gap_with_spin_orbit_eV": 1.49, "least_direct_gap_with_spin_orbit_eV": 1.86}, "structure": {"cell": {"a": 8.165, "c": 6.292}, "sites": [["Bi", "3d", 0.1652, 0.8348, 0], ["Po", "1a", 0, 0, 0.3189], ["Cl", "1b", "1/3", "2/3", 0.7229], ["Cl", "3d", 0.4906, 0.5094, 0.2331], ["Cl", "3d", 0.8371, 0.1629, 0.7637]], "relaxed_in": "r²SCAN+rVV10", "starting_structure": "a guess, made by putting other elements into another crystal's structure, with its cell estimated from like compounds, by learned potentials and a fit to DFT's volumes"}, "ground_state": {"method": "r²SCAN+rVV10", "program": "dft", "energy_above_hull_meV_per_atom": 50, "band_gap_eV": 2.46, "band_gap_with_spin_orbit_eV": 1.21, "magnetic_order": "none"}, "run_times": {"this_property": ["HSE06 single point with band energies, 2 runs (11 atoms): 33 s (12 k-points, bands at 4 k-points) and 72 s (36 k-points, bands at 5 k-points) on 16 vCPUs (AMD EPYC).", "HSE06+SOC single point with band energies (11 atoms, 12 k-points, bands at 4 k-points): 3.4 min on 16 vCPUs (AMD EPYC).", "Together these used 82 vCPU-minutes."]}}